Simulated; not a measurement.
{"formula": "NbWMn4", "space_group": "P-3m1", "property": "orbital make-up of the electronic states", "method": {"name": "r²SCAN, with Löwdin's projections of the states", "program": "our DFT code", "known_error": "In our tests on 61 crystals, our DFT code and VASP agreed within 0.05 eV on a centre and 1 point on a share nine times in ten, but another choice of orbitals often changes a share by 10 to 60% of itself, and typically moves a centre by 0.1 eV, or by 0.3 for an early metal's d and 0.7 for a metal's p."}, "notes": ["Our DFT code projects the states on free atoms' orbitals, made orthogonal by Löwdin's method, and our own script averages over energy, so counts and shares are approximate.", "A shell's centre is the mean energy of the middle 80% of its filled states, over all its element's atoms, and its marks are the means around their 10% and 90% points. Its count includes its share of the bonds, so a formally empty shell has one too.", "Energies are from the Fermi level, and states are counted down to −12 eV, or −17 for Nb 4d and W 5d. A shell may have gaps between its marks, so its centre is a mean and needn't be a level. Weight in a distant band can pull a mark far out, and the centre too.", "Densities of states are of both spins, and are converged to about 5%, except beside narrow peaks and in dips. Those at the Fermi level are averaged over about 0.1 eV, so beside a steep edge they take in its tail.", "The rest of the states lies in shells that aren't named, such as most elements' outer s, or in no orbital, as between the atoms. Most metals' empty p shells aren't projected on, so their neighbours' counts and shares take in part of that weight.", "These states are calculated without spin–orbit coupling, which would split W 5d.", "The remaining notes are on the crystal's structure and ground state.", "A non-collinear magnetic order, of which none was calculated, may be lower.", "r²SCAN can give a metal moments that are too large, or that the real one lacks, and can choose the wrong order."], "caution": "The crystal's structure or ground state is in some doubt; see the notes after the results.", "values": {"filled_shells": {"Nb 4d": {"electrons_per_atom": 4.4, "centre_eV": -2.11, "lower_mark_eV": -4.5, "upper_mark_eV": -0.4}, "W 5d": {"electrons_per_atom": 5.1, "centre_eV": -2.33, "lower_mark_eV": -4.7, "upper_mark_eV": -0.5}, "Mn 3d": {"electrons_per_atom": 5.7, "centre_eV": -2.87, "lower_mark_eV": -4.5, "upper_mark_eV": -0.9}}, "states_at_the_fermi_level_per_eV_per_atom": 0.71, "mean_states_per_eV_per_atom_in_ranges_from_the_fermi_level": {"−1.5 to 0 eV": 1.02, "−0.3 to 0 eV": 0.79, "0 to 0.3 eV": 0.66, "0 to 1.5 eV": 1.02}, "shares_at_the_fermi_level_percent": {"Mn 3d": 49, "W 5d": 21, "Nb 4d": 20, "the rest": 9}, "states_at_the_fermi_level_per_eV_per_atom_of_its_element": {"Nb 4d": 0.86, "W 5d": 0.89, "Mn 3d": 0.53}}, "structure": {"cell": {"a": 4.949, "c": 7.916}, "sites": [["Nb", "2d", "1/3", "2/3", 0.0758], ["W", "2d", "1/3", "2/3", 0.4359], ["Mn", "1a", 0, 0, 0], ["Mn", "1b", 0, 0, 0.5], ["Mn", "6i", 0.1726, 0.8274, 0.7461]], "relaxed_in": "r²SCAN", "starting_structure": "a guess, made by putting other elements into another crystal's structure, and relaxing or resizing it with learned potentials"}, "ground_state": {"method": "r²SCAN", "program": "our DFT code", "energy_above_hull_meV_per_atom": 58, "magnetic_order": "antiferromagnetic"}, "notes_on_the_results": {"notes": ["Within 1.5 eV of the Fermi level the density of states, per eV and atom and averaged over about 0.1 eV, is highest (1.44) at −1.40 eV. Within 1.5 eV of the Fermi level it is lowest (0.65) at +0.10 eV.", "The remaining notes are on the crystal's structure and ground state.", "In its magnetic order, a distortion strains the crystal by up to 0.9% and shifts atoms by up to 0.07 Å, which is averaged out in the structure that is given."]}, "run_times": {"this_property": ["Our DFT code, r²SCAN single point with density of states (24 atoms, 175 k-points, 936-point k-mesh for the density of states, spin-polarised): 4.8 min on 16 vCPUs (AMD EPYC)."]}}